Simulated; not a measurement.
{"property": "how strain changes a point defect's energies", "host": "rock-salt MgO", "formula": "MgO", "defect": "Rh on a site of Mg", "symbol": "Rh_Mg", "method": "Plane-wave PAW DFT, in a supercell of 160 sites with one k-point away from Γ, Gaussian smearing of 0.01 eV and no symmetry, at 0 K and without vibrations, dispersion or spin–orbit coupling. Each charge starts from its own lowest site, structure and spin, which a search of many sites, rebonded shapes and random moves had found in r²SCAN and HSE06, without strain. HSE06 relaxed the atoms to 0.005 eV/Å without strain, and to 0.01 at each strain of the series. DD-r²SCAN and r²SCAN each moved the atoms again, without strain. Each method has its own lattice and elastic constants, and its cutoff's middle is 510 eV in HSE06, 570 eV in DD-r²SCAN and 570 eV in r²SCAN. DD-r²SCAN is a dielectric-dependent global hybrid on r²SCAN, whose 33.3% of exact exchange is the inverse of r²SCAN's optical permittivity. G₀W₀ gives only the slope of the host's gap, on r²SCAN's orbitals and lattice and among 6×6×6 k-points. Each relaxed cell was searched for lower electronic states, with an open shell's net spin held. A strained one starts from the unstrained structure and magnetic order, so another form may come lower under strain. Dipoles come from the stress less the perfect supercell's, averaged over the defect's own symmetry. Charged formation energies have Kumagai and Oba's correction, with r²SCAN's static permittivity and its slope in the strain. Their dipoles take the band edge's own slope, in place of the program's estimated offset.", "known_error": "Against measurements, and as a share of their mean size, HSE06 missed the volumes of 12 dopants in Si, Ge, GaAs and diamond by 20% on average, the pressure shifts of 16 levels in Si, Ge, GaAs and InP by 19%, and the traceless dipoles of 6 defects in Si and diamond by 26%, with every clear sign right. Most of those levels' shifts are largely the band's own. No other host was checked, and so no oxide or nitride.", "definitions": "Strain and stress are positive in tension. The conventional cell's a lies along x and its b in the plane of x and y, and tensors are listed as xx, yy, zz, yz, xz and xy. The elastic dipole is minus the formation energy's slope in the strain, with the atoms' chemical potentials fixed. The relaxation volume is that energy's slope in the pressure, where 1 Å³ is 6.24 meV/GPa. It's the crystal's change of volume at a fixed number of sites. An atom's listed neighbours are only its nearest, and may leave out bonds that are over about a tenth longer. A charged defect's values depend on where its electrons go, and have the Fermi level tied to the valence band's top unless they name the conduction band. Where a strain splits either edge, dipoles and slopes take its mean, while the series takes the highest valence state and the lowest conduction one. Under biaxial strain the crystal is a film on the named plane with a free face, and under uniaxial stress a bar along the named direction with free sides, both by linear elasticity. Slopes are for the printed orientation under each equivalent plane or direction. The series takes at each sign the one that lowers the energy most, as if the defect could turn. Each charge is oriented and turned by itself, so the difference of two charges' printed slopes needn't be a level's.", "notes": ["By the search it can also take the charge +2, at which it wasn't strained.", "All the methods share a supercell and k-point that needn't have the host's symmetry. Where an unpaired electron has nearly equal orbitals to choose from, that can pick one or turn the dipole."], "host_crystal": {"space_group": "Fm-3m", "a_b_c_Å": {"HSE06": [4.202, 4.202, 4.202], "DD-r²SCAN": [4.166, 4.166, 4.166], "r²SCAN": [4.204, 4.204, 4.204]}, "volume_per_atom_Å3": {"HSE06": 9.27, "DD-r²SCAN": 9.04, "r²SCAN": 9.29}, "bulk_modulus_GPa": {"HSE06": 167, "DD-r²SCAN": 181, "r²SCAN": 167}, "elastic_constants_in_HSE06_GPa": {"C11": 306, "C12": 97, "C44": 155}, "band_gap_eV": {"HSE06": 6.55, "DD-r²SCAN": 8.94, "r²SCAN": 5.69}, "gap_under_pressure_meV_per_GPa": {"HSE06": 64.5, "DD-r²SCAN": 64.7, "r²SCAN": 61.2, "G₀W₀": 73.0}, "dipole_to_add_per_unit_charge_for_the_conduction_band_in_HSE06_eV": [10.8, 10.8, 10.8, 0.0, 0.0, 0.0]}, "states": [{"charge": 1, "net_spin_μB": 0, "structure_in_HSE06": {"point_group_within_0.1_Å": "m-3m", "in_words": "One Rh has 6 O at 2.07 Å and 12 Mg at 2.99 to 3.00 Å, and lies on a site of Mg, which in the perfect crystal has 6 neighbours at a mean 2.10 Å.", "nearest_atoms_Å": ["Rh 0.00 0.00 0.00", "O 0.00 0.00 -2.07", "O 0.00 0.00 2.07", "O 0.00 -2.07 0.00", "O 2.07 0.00 0.00", "O -2.07 0.00 0.00", "O 0.00 2.07 0.00", "Mg -2.12 2.12 0.00", "Mg -2.12 0.00 2.12", "Mg 0.00 2.12 2.12", "Mg 2.12 2.12 0.00", "Mg -2.12 -2.12 0.00", "Mg 0.00 -2.12 -2.12", "Mg 2.12 0.00 -2.12", "Mg 2.12 -2.12 0.00", "Mg -2.12 0.00 -2.12", "Mg 0.00 2.12 -2.12", "Mg 0.00 -2.12 2.12", "Mg 2.12 0.00 2.12"]}, "Bader_charges_and_volumes_in_HSE06": "Rh +1.28 e and 11.6 Å³; the perfect host's Mg +1.74 e and 4.5 Å³; the perfect host's O -1.74 e and 14.1 Å³", "elastic_dipole_eV": {"HSE06": [0.7, 0.7, 0.7, 0.0, 0.0, 0.0], "DD-r²SCAN": [0.9, 0.9, 0.9, 0.0, 0.0, 0.0], "r²SCAN": [1.2, 1.2, 1.2, 0.0, 0.0, 0.0]}, "relaxation_volume_Å3": {"HSE06": 0.6, "DD-r²SCAN": 0.8, "r²SCAN": 1.2}, "relaxation_volume_with_the_Fermi_level_at_the_conduction_band_Å3": {"HSE06": 11.0, "DD-r²SCAN": 11.1, "r²SCAN": 11.0}, "slopes_of_the_formation_energy": {"meV_per_%_of_biaxial_strain": {"(0 0 1), (0 1 0), (1 0 0)": {"HSE06": -9, "DD-r²SCAN": -12, "r²SCAN": -17}}, "meV_per_%_of_strain_under_uniaxial_stress": {"[1 1 0], [1 -1 0], [1 0 -1], [0 1 1], [1 0 1], [0 1 -1]": {"HSE06": -4, "DD-r²SCAN": -6, "r²SCAN": -8}}}}, {"charge": 0, "net_spin_μB": 1, "structure_in_HSE06": {"point_group_within_0.04_Å": "4/mmm", "in_words": "One Rh has 4 O at 2.12 Å, 2 O at 2.28 Å and 12 Mg at 2.97 to 2.98 Å, and lies on a site of Mg, which in the perfect crystal has 6 neighbours at a mean 2.10 Å. The largest moments, in μB, are 0.76 on Rh.", "nearest_atoms_Å": ["Rh 0.00 0.00 0.00", "O 0.00 -2.12 0.00", "O 2.12 0.00 0.00", "O -2.12 0.00 0.00", "O 0.00 2.12 0.00", "O 0.00 0.00 -2.28", "O 0.00 0.00 2.28", "Mg -2.10 2.10 0.00", "Mg 2.10 2.10 0.00", "Mg -2.10 -2.10 0.00", "Mg 2.10 -2.10 0.00", "Mg -2.08 0.00 2.12", "Mg 0.00 2.08 2.13", "Mg 0.00 -2.08 -2.13", "Mg 2.08 0.00 -2.12", "Mg -2.08 0.00 -2.13", "Mg 0.00 2.08 -2.13", "Mg 0.00 -2.08 2.13", "Mg 2.08 0.00 2.13"]}, "Bader_charges_and_volumes_in_HSE06": "Rh +0.90 e and 13.3 Å³", "elastic_dipole_eV": {"HSE06": [1.3, 1.3, 8.9, 0.0, 0.0, 0.0], "DD-r²SCAN": [1.8, 1.8, 9.9, 0.0, 0.0, 0.0], "r²SCAN": [1.6, 1.6, 9.3, 0.0, 0.0, 0.0]}, "relaxation_volume_Å3": {"HSE06": 3.7, "DD-r²SCAN": 4.0, "r²SCAN": 4.0}, "slopes_of_the_formation_energy": {"meV_per_%_of_biaxial_strain": {"(0 0 1)": {"HSE06": 31, "DD-r²SCAN": 23, "r²SCAN": 25}, "(0 1 0), (1 0 0)": {"HSE06": -93, "DD-r²SCAN": -106, "r²SCAN": -99}}, "meV_per_%_of_strain_under_uniaxial_stress": {"[1 1 0], [1 -1 0]": {"HSE06": 15, "DD-r²SCAN": 11, "r²SCAN": 12}, "[1 0 -1], [0 1 1], [1 0 1], [0 1 -1]": {"HSE06": -45, "DD-r²SCAN": -50, "r²SCAN": -47}}}}, {"charge": -1, "net_spin_μB": 2, "structure_in_HSE06": {"point_group_within_0.04_Å": "m-3m", "in_words": "One Rh has 6 O at 2.28 Å and 12 Mg at 2.94 to 2.95 Å, and lies on a site of Mg, which in the perfect crystal has 6 neighbours at a mean 2.10 Å. The largest moments, in μB, are 1.60 on Rh.", "nearest_atoms_Å": ["Rh 0.00 0.00 0.00", "O 0.00 0.00 -2.28", "O 0.00 0.00 2.28", "O 0.00 -2.28 0.00", "O 2.28 0.00 0.00", "O -2.28 0.00 0.00", "O 0.00 2.28 0.00", "Mg -2.08 2.08 0.00", "Mg -2.08 0.00 2.08", "Mg 0.00 2.08 2.08", "Mg 2.08 2.08 0.00", "Mg -2.08 -2.08 0.00", "Mg 0.00 -2.08 -2.08", "Mg 2.08 0.00 -2.08", "Mg 2.08 -2.08 0.00", "Mg -2.08 0.00 -2.08", "Mg 0.00 2.08 -2.08", "Mg 0.00 -2.08 2.08", "Mg 2.08 0.00 2.08"]}, "Bader_charges_and_volumes_in_HSE06": "Rh +0.44 e and 15.2 Å³", "elastic_dipole_eV": {"HSE06": [9.4, 9.4, 9.4, 0.0, 0.0, 0.0], "DD-r²SCAN": [10.4, 10.4, 10.4, 0.0, 0.0, 0.0], "r²SCAN": [9.4, 9.4, 9.4, 0.0, 0.0, 0.0]}, "relaxation_volume_Å3": {"HSE06": 9.0, "DD-r²SCAN": 9.3, "r²SCAN": 9.0}, "relaxation_volume_with_the_Fermi_level_at_the_conduction_band_Å3": {"HSE06": -1.3, "DD-r²SCAN": -1.1, "r²SCAN": -0.8}, "slopes_of_the_formation_energy": {"meV_per_%_of_biaxial_strain": {"(0 0 1), (0 1 0), (1 0 0)": {"HSE06": -128, "DD-r²SCAN": -146, "r²SCAN": -130}}, "meV_per_%_of_strain_under_uniaxial_stress": {"[1 1 0], [1 -1 0], [1 0 -1], [0 1 1], [1 0 1], [0 1 -1]": {"HSE06": -61, "DD-r²SCAN": -69, "r²SCAN": -62}}}}], "levels": [{"transition": "(+1/0)", "above_the_valence_band_eV": {"HSE06": 3.73, "DD-r²SCAN": 4.68, "r²SCAN": 3.05}, "growth_of_its_distance_from_the_valence_band_meV_per_GPa": {"HSE06": 19, "DD-r²SCAN": 20, "r²SCAN": 17}, "growth_of_its_distance_from_the_conduction_band_meV_per_GPa": {"HSE06": 46, "DD-r²SCAN": 45, "r²SCAN": 44}}, {"transition": "(0/-1)", "above_the_valence_band_eV": {"HSE06": 4.44, "DD-r²SCAN": 5.44, "r²SCAN": 3.67}, "growth_of_its_distance_from_the_valence_band_meV_per_GPa": {"HSE06": 33, "DD-r²SCAN": 33, "r²SCAN": 32}, "growth_of_its_distance_from_the_conduction_band_meV_per_GPa": {"HSE06": 31, "DD-r²SCAN": 32, "r²SCAN": 30}}], "agreement_of_the_methods": "Each of the defect's volumes and slopes has 3 methods. Of the 17 that aren't close to zero, they agree on every sign, and their range is a median 12% of the largest size. They agree on the order of the charges' volumes.", "series_in_HSE06": {"hydrostatic_pressure": {"volume_change_%": [-1.5, 0.0, 1.5], "pressure_GPa": [2.59, 0.0, -2.42], "band_gap_eV": [6.718, 6.554, 6.395], "charge_+1": {"change_in_formation_energy_meV": [12, 0, -9], "the_same_at_the_conduction_band_meV": [176, 0, -169], "mean_distance_from_Rh_to_its_6_nearest_O_Å": [2.061, 2.067, 2.074]}, "charge_0": {"change_in_formation_energy_meV": [59, 0, -56], "mean_distance_from_Rh_to_its_6_nearest_O_Å": [2.165, 2.174, 2.183]}, "charge_-1": {"change_in_formation_energy_meV": [143, 0, -138], "mean_distance_from_Rh_to_its_6_nearest_O_Å": [2.268, 2.279, 2.289]}, "(+1/0)_above_the_valence_band_eV": [3.779, 3.732, 3.686], "(0/-1)_above_the_valence_band_eV": [4.524, 4.44, 4.357]}, "biaxial_strain_on_(0 0 1)_unless_another_is_named": {"strain_%": [-2.0, -1.0, 0.0, 1.0, 2.0], "stress_GPa": [-7.76, -3.63, 0.0, 3.2, 6.02], "volume_change_per_unit_strain": 1.36, "band_gap_eV": [6.792, 6.671, 6.554, 6.392, 6.232], "rise_of_the_valence_top_beyond_its_mean_slope_meV": [51, 29, 0, 15, 28], "charge_+1": {"change_in_formation_energy_meV": [86, 42, 0, 9, 21], "the_same_at_the_conduction_band_meV": [323, 158, 0, -154, -302], "mean_distance_from_Rh_to_its_6_nearest_O_Å": [2.054, 2.061, 2.067, 2.073, 2.077]}, "charge_0": {"plane": ["(0 0 1)", "(0 0 1)", null, "(0 1 0)", "(0 1 0)"], "change_in_formation_energy_meV": [-45, -27, 0, -92, -176], "mean_distance_from_Rh_to_its_6_nearest_O_Å": [2.162, 2.168, 2.174, 2.184, 2.193]}, "charge_-1": {"change_in_formation_energy_meV": [220, 103, 0, -138, -268], "mean_distance_from_Rh_to_its_6_nearest_O_Å": [2.259, 2.269, 2.279, 2.289, 2.299]}, "(+1/0)_above_the_valence_band_eV": [3.602, 3.664, 3.732, 3.632, 3.536], "(0/-1)_above_the_valence_band_eV": [4.705, 4.57, 4.44, 4.393, 4.347]}, "uniaxial_stress_along_[1 1 0]_unless_another_is_named": {"strain_%": [-1.0, 0.0, 1.0], "stress_GPa": [-3.36, 0.0, 3.15], "volume_change_per_unit_strain": 0.65, "band_gap_eV": [6.59, 6.554, 6.438], "rise_of_the_valence_top_beyond_its_mean_slope_meV": [33, 0, 45], "charge_+1": {"change_in_formation_energy_meV": [37, 0, 41], "the_same_at_the_conduction_band_meV": [73, 0, -76], "mean_distance_from_Rh_to_its_6_nearest_O_Å": [2.064, 2.067, 2.07]}, "charge_0": {"direction": ["[1 1 0]", null, "[1 0 -1]"], "change_in_formation_energy_meV": [-15, 0, -46], "mean_distance_from_Rh_to_its_6_nearest_O_Å": [2.171, 2.174, 2.179]}, "charge_-1": {"change_in_formation_energy_meV": [27, 0, -107], "mean_distance_from_Rh_to_its_6_nearest_O_Å": [2.274, 2.279, 2.283]}, "(+1/0)_above_the_valence_band_eV": [3.68, 3.732, 3.646], "(0/-1)_above_the_valence_band_eV": [4.482, 4.44, 4.379]}}, "run_times": ["HSE06 relaxation and search for lower states of the perfect supercell, in the DFT code (160 atoms): 27 s on one H100.", "HSE06 relaxation and search for lower states, in the DFT code, 3 runs (160 atoms): 30 to 67 s each on one H100.", "HSE06 relaxations and searches for lower states under strain of the perfect supercell, in the DFT code (160 atoms): 40 s on one H100.", "HSE06 relaxations and searches for lower states under strain of the perfect supercell, in the DFT code, 4 runs (160 atoms): 38 to 82 s each on one H200.", "HSE06 relaxations and searches for lower states under strain, in the DFT code, 3 runs (160 atoms): 181 to 208 s each on one H100.", "DD-r²SCAN relaxation and search for lower states of the perfect supercell, in the DFT code (160 atoms): 33 s on one H200.", "DD-r²SCAN relaxation and search for lower states, in the DFT code, 3 runs (160 atoms): 48 to 56 s each on one H100.", "r²SCAN relaxation and search for lower states of the perfect supercell, in the DFT code (160 atoms): 104 s on 8 vCPUs (AMD EPYC).", "r²SCAN relaxation and search for lower states, in the DFT code, 3 runs (160 atoms): 204 to 315 s each on 8 vCPUs (Intel Xeon)."]}